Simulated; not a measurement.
{"material": "Pm-3m HoRh(100) on Cmc2₁ Bi₂SiO₅(100)", "family": "metals on semiconductors and insulators", "design": {"substrate": "Bi2SiO5", "film": "HoRh", "fit": 1}, "method": "One abrupt interface between two stoichiometric slabs in vacuum, at 0 K, with the film strained to the substrate. Indices are on the axes of each space group's standard setting. Each crystal was relaxed beforehand in r²SCAN+rVV10 in VASP. The learned potential PET-MAD ranked its faces and endings, and with D3 chose the arrangement, and but for magnetic metals and some other magnets set the film's thinning and inner displacements and each slab's far face, which DFT holds as they are. r²SCAN+rVV10 in our DFT code (PAW, 480 eV, dipole correction) relaxed up to 6 Å on each side of the interface, and the same atoms of each slab alone, for up to three pairs of endings. The values are those of the pair with the highest work of separation less the cost of its two cuts, which is the potential's less what the bare slabs gain in DFT. Band edges are those of the unstrained bulk crystals in HSE06, plus any spin–orbit shift, lined up by the atoms' potentials in each slab's middle, and followed to the interface along any field there. The spin–orbit shifts of Bi₂SiO₅ are HSE06's own, on that build. They're how far the whole zone's edges move, against the mean potential, when the coupling is turned on.", "check_against_measurements": {"summary": "The barriers were compared with published measurements on 249 pairs, whatever face was measured and with a pair's two barriers related by its measured gap, and were 0.45 eV off for electrons and 0.53 for holes (root mean square), with the largest misses on wide gaps. Their differences between two substrates under one metal beat predicting none, though for electrons only narrowly without the gaps of over 5 eV, but those between two metals on one substrate didn't: they were 0.44 eV off against 0.38, though 70% of those measured at 0.2 eV or more had the right sign. The works were compared with those of 62 pairs, mostly from liquid drops on ceramics or glass and then raised by 28% (the median by which the solid metals' calculated surface energies exceed their liquids' measured surface tensions), and were 0.76 J/m² too high on average, most of all on nitrides, SiC and diamond, and their differences were worse than predicting none (1.04 against 0.54 J/m²). The dipole is unchecked. Where two metals' barriers were calculated to differ by 0.65 eV or more, the measured difference was typically a third of that, so a ranking of metals is the calculation's, and may not hold in real contacts. The 25 electron barriers that were calculated at 0.6 eV or less, with 1.5 eV or more for holes, were 0.5 eV too low on average. About a fifth of the library was added after this comparison: most of its magnets, ordered alloys and semimetals, every crystal of over 24 atoms, and those with Pr, Nd or a noble gas. Eleven electron barriers with those metals, seven of them Cr's, were then 0.77 eV off, or 0.43 without Cr on BN, which was 2.2 eV too low. Three more were stopped unfinished.", "properties": {"electron barrier": {"bar": "missed, with an error in a change of substrate of 0.63 eV, against a bar of 0.40 and 1.31 for predicting no change", "least_change_taken_as_resolved": "0.65 eV"}, "hole barrier": {"bar": "missed, with an error in a change of substrate of 0.80 eV, against a bar of 0.40 and 1.71 for predicting no change", "least_change_taken_as_resolved": "0.8 eV"}}, "failed": {"a barrier's change between two metals on one substrate": "an error of 0.44 eV, against a bar of 0.40 and 0.38 for predicting no change", "work of separation": "an error in a change of 1.04 J/m², against a bar of 0.45 and 0.54 for predicting no change"}}, "known_limit": "Against measurements of liquid metals on crystals with a gap, this method's works of separation did worse than predicting no change. They are those of ideal, clean faces, and can be many times the measured ones, above all on diamond, SiC and nitrides. Where our DFT code holds a lanthanide's 4f shell in the core, it uses pslibrary's PAW files with an added f projector. That projector was set by agreement with VASP, so a repeat in VASP isn't wholly independent. Our DFT code often warns that a k-mesh, which is shifted off Γ, lacks the crystal's symmetry. For 107 bulk crystals with that warning, the HSE06 gaps were within 0.1 eV of VASP's. Its effect on the slabs is untested.", "warnings": ["The 4f electrons of Ho are held in the core, as for a trivalent atom, by pslibrary's PAW files with an added f projector that was set by agreement with VASP.", "Nothing tests how far the two crystals would react in time, or whether this interface could be grown. Other faces, endings or oxygen contents can give very different values."], "caution": "Some of these results are doubtful; see the notes after them.", "substrate": {"formula": "Bi2SiO5", "space_group": "Cmc2_1", "lattice_lengths_A": [15.134, 5.467, 5.31], "face": "(100)", "cells_in_the_ending": 1, "outer_planes_before_relaxing": "O₂, Bi₂ at 1.3 Å, O₂ at 2.4 Å (the cut goes through a plane of O₄, and leaves it partly filled, with O₂)", "on_the_relaxed_bare_face": "each element's outermost atom lies at a depth of 0.0 Å for O, 0.1 Å for Bi and 3.5 Å for Si", "hse06_gap_eV": 3.65, "r2scan_rvv10_gap_without_spin_orbit_coupling_eV": 3.26, "spin_orbit_coupling_included": true, "bare_ionisation_energy_eV": 6.59, "bare_electron_affinity_eV": 2.94}, "film": {"formula": "HoRh", "space_group": "Pm-3m", "lattice_lengths_A": [3.374, 3.374, 3.374], "face": "(100)", "cells_in_the_ending": 1, "outer_planes_before_relaxing": "Ho, Rh at 1.7 Å", "on_the_relaxed_bare_face": "each element's outermost atom lies at a depth of 0.0 Å for Ho and 1.5 Å for Rh", "note": "The lattice lengths are the unstrained crystal's, and the bare levels the strained film's.", "bare_work_function_eV": 3.43}, "fit": "5 cells of HoRh(100) on 2 of Bi₂SiO₅(100), with [02-1] along [01-1], in 58.1 Å² and 136 atoms; the film is strained by +2.5% and −0.5% in the plane and −1.0% along its normal", "values": {"electron_barrier_eV": 1.23, "hole_barrier_eV": 2.42, "work_of_separation_J_per_m2": null, "shortest_distance_across_A": 2.11, "interface_dipole_eV": -0.74}, "standard_errors": {}, "definitions": {"electron_barrier_eV": "The substrate's conduction edge less the Fermi level.", "hole_barrier_eV": "The Fermi level less the substrate's valence edge.", "work_of_separation_J_per_m2": "The energy to part the interface into two relaxed slabs, with the film still strained.", "shortest_distance_across_A": "The shortest distance between an atom of the substrate and one of the film.", "interface_dipole_eV": "How far joining raises the film's levels against the substrate's, from where a common vacuum level puts them."}, "search": ["Bi₂SiO₅ ends, before relaxing and in one cell of its face, in O₂, Bi₂ at 1.3 Å, O₂ at 2.4 Å (the cut goes through a plane of O₄, and leaves it partly filled, with O₂)", "HoRh ends, before relaxing and in one cell of its face, in Ho, Rh at 1.7 Å", "the potential has no spin, and was given Y in place of Ho"], "other_endings": null, "bonding": "shortest distance across 2.11 Å (Ho–O, the film's atom first); contacts within 1.17 times their covalent radii and 0.7 Å of both atoms' shortest: Ho–O 17.2 per nm² at 2.11–2.54 Å, Rh–O 1.7 per nm² at 2.15 Å", "structure": {"cell_A": [[5.31, 5.467, 0.0], [-5.31, 5.467, 0.0], [0.0, 0.0, 50.4]], "symbols": "O O Bi Bi O O Si Si O O O O Bi Bi O O O O Bi Bi O O Si Si O O O O Bi Bi O O O O Bi Bi O O Si Si O O O O Bi Bi O O O O Bi Bi O O Si Si O O O O Bi Bi O O O O Bi Bi O O Si Si O O O O Bi Bi O O O O Bi Bi O O Si Si O O O O Bi Bi O O Rh Ho Rh Ho Rh Ho Rh Ho Rh Ho Rh Ho Rh Ho Rh Ho Rh Ho Rh Ho Rh Ho Rh Ho Rh Ho Rh Ho Rh Ho Rh Ho Rh Ho Rh Ho Rh Ho Rh Ho", "substrate_atoms": 96, "positions_from_the_learned_potential_A": [[1.68, 4.93, 7.17], [-0.98, 6.01, 7.17], [-0.08, 4.47, 8.16], [-2.73, 6.46, 8.16], [3.15, 4.85, 9.6], [0.5, 0.62, 9.59], [0.27, 1.76, 10.71], [2.92, 3.71, 10.71], [-1.17, 8.04, 10.5], [1.48, 2.9, 10.5], [0.34, 1.19, 12.22], [2.99, 4.29, 12.22], [-2.63, 6.68, 13.23], [0.02, 4.26, 13.23], [-1.2, 5.52, 14.51], [1.45, 5.41, 14.51], [1.45, 2.68, 14.52], [-1.2, 8.25, 14.52], [0.02, 1.52, 15.81], [2.68, 3.94, 15.81], [-2.26, 7.25, 16.91], [0.39, 3.68, 16.91], [0.28, 4.49, 18.3], [-2.37, 6.45, 18.3], [4.18, 5.34, 18.3], [-3.79, 5.6, 18.3], [0.39, 3.68, 19.69], [-2.26, 7.25, 19.69], [2.68, 3.94, 20.8], [0.02, 1.52, 20.8], [-1.2, 8.25, 22.08], [1.45, 2.68, 22.08], [1.45, 5.41, 22.09], [-1.2, 5.52, 22.09], [0.02, 4.26, 23.37], [-2.63, 6.68, 23.37], [3.05, 4.47, 24.37], [0.42, 0.97, 24.53], [0.36, 1.78, 25.92], [2.98, 3.8, 25.83], [-1.06, 8.24, 25.98], [1.61, 2.87, 25.92], [0.56, 0.92, 27.29], [2.93, 4.87, 27.04], [-2.88, 6.21, 28.29], [-1.17, 2.24, 29.19], [-0.54, 4.16, 30.26], [-2.92, 7.85, 30.39], [-3.63, 4.93, 7.17], [4.33, 6.01, 7.17], [-0.08, 9.94, 8.16], [2.58, 6.46, 8.16], [-2.16, 4.85, 9.6], [0.5, 6.09, 9.59], [0.27, 7.23, 10.71], [-2.39, 3.71, 10.71], [-1.17, 2.57, 10.5], [1.48, 8.37, 10.5], [0.34, 6.65, 12.22], [-2.32, 4.29, 12.22], [2.68, 6.68, 13.23], [0.02, 9.72, 13.23], [4.11, 5.52, 14.51], [-3.86, 5.41, 14.51], [1.45, 8.15, 14.52], [-1.2, 2.79, 14.52], [0.02, 6.99, 15.81], [-2.63, 3.94, 15.81], [3.05, 7.25, 16.91], [0.39, 9.15, 16.91], [0.28, 9.95, 18.3], [2.94, 6.45, 18.3], [-1.13, 5.34, 18.3], [1.52, 5.6, 18.3], [0.39, 9.15, 19.69], [3.05, 7.25, 19.69], [-2.63, 3.94, 20.8], [0.02, 6.99, 20.8], [-1.2, 2.79, 22.08], [1.45, 8.15, 22.08], [-3.86, 5.41, 22.09], [4.11, 5.52, 22.09], [0.02, 9.72, 23.37], [2.68, 6.68, 23.37], [-2.29, 4.41, 24.54], [0.25, 6.53, 24.35], [0.22, 7.21, 25.81], [-2.38, 3.59, 25.92], [-1.06, 2.59, 25.99], [1.61, 8.07, 25.93], [-0.0, 6.12, 26.98], [-2.43, 4.43, 27.29], [1.2, 4.98, 28.29], [1.15, 7.96, 29.28], [3.32, 4.69, 31.58], [-3.65, 5.19, 30.06], [1.09, 8.9, 43.23], [0.03, 0.15, 41.94], [1.09, 8.9, 40.18], [0.03, 0.16, 38.55], [1.09, 8.9, 36.88], [0.06, 0.16, 35.15], [1.08, 8.93, 33.5], [0.09, 0.16, 31.55], [-1.03, 2.34, 43.23], [-2.09, 4.52, 41.94], [-1.03, 2.34, 40.18], [-2.09, 4.53, 38.55], [-1.03, 2.34, 36.88], [-2.09, 4.52, 35.13], [-0.99, 2.34, 33.47], [-2.17, 4.48, 31.6], [0.03, 5.62, 43.23], [-1.03, 7.8, 41.94], [0.03, 5.62, 40.18], [-1.03, 7.81, 38.55], [0.03, 5.62, 36.88], [-1.03, 7.79, 35.16], [-0.01, 5.7, 33.48], [-1.2, 7.93, 31.64], [3.21, 4.52, 43.23], [2.15, 6.71, 41.94], [3.22, 4.53, 40.18], [2.16, 6.72, 38.55], [3.22, 4.53, 36.88], [2.16, 6.74, 35.23], [3.25, 4.53, 33.75], [2.22, 6.65, 31.93], [-3.16, 6.71, 43.23], [1.09, 3.43, 41.94], [-3.16, 6.71, 40.18], [1.09, 3.44, 38.55], [-3.15, 6.72, 36.88], [1.08, 3.44, 35.14], [-3.16, 6.67, 33.51], [1.09, 3.54, 31.6]], "relaxed_positions_A": [[1.68, 4.93, 7.17], [-0.98, 6.01, 7.17], [-0.08, 4.47, 8.16], [-2.73, 6.46, 8.16], [3.15, 4.85, 9.6], [0.5, 0.62, 9.59], [0.27, 1.76, 10.71], [2.92, 3.71, 10.71], [-1.17, 8.04, 10.5], [1.48, 2.9, 10.5], [0.34, 1.19, 12.22], [2.99, 4.29, 12.22], [-2.63, 6.68, 13.23], [0.02, 4.26, 13.23], [-1.2, 5.52, 14.51], [1.45, 5.41, 14.51], [1.45, 2.68, 14.52], [-1.2, 8.25, 14.52], [0.02, 1.52, 15.81], [2.68, 3.94, 15.81], [-2.26, 7.25, 16.91], [0.39, 3.68, 16.91], [0.28, 4.49, 18.3], [-2.37, 6.45, 18.3], [4.18, 5.34, 18.3], [-3.79, 5.6, 18.3], [0.39, 3.68, 19.69], [-2.26, 7.25, 19.69], [2.68, 3.94, 20.8], [0.02, 1.52, 20.8], [-1.2, 8.25, 22.08], [1.45, 2.68, 22.08], [1.45, 5.41, 22.09], [-1.2, 5.52, 22.09], [0.02, 4.26, 23.37], [-2.63, 6.68, 23.37], [3.02, 4.45, 24.38], [0.42, 0.98, 24.55], [0.36, 1.78, 25.94], [2.99, 3.79, 25.84], [-1.01, 8.28, 25.97], [1.65, 2.83, 25.96], [0.55, 0.92, 27.33], [2.93, 4.85, 27.06], [-2.89, 6.21, 28.33], [-1.21, 2.15, 29.23], [-0.59, 4.07, 30.24], [-2.92, 7.94, 30.31], [-3.63, 4.93, 7.17], [4.33, 6.01, 7.17], [-0.08, 9.94, 8.16], [2.58, 6.46, 8.16], [-2.16, 4.85, 9.6], [0.5, 6.09, 9.59], [0.27, 7.23, 10.71], [-2.39, 3.71, 10.71], [-1.17, 2.57, 10.5], [1.48, 8.37, 10.5], [0.34, 6.65, 12.22], [-2.32, 4.29, 12.22], [2.68, 6.68, 13.23], [0.02, 9.72, 13.23], [4.11, 5.52, 14.51], [-3.86, 5.41, 14.51], [1.45, 8.15, 14.52], [-1.2, 2.79, 14.52], [0.02, 6.99, 15.81], [-2.63, 3.94, 15.81], [3.05, 7.25, 16.91], [0.39, 9.15, 16.91], [0.28, 9.95, 18.3], [2.94, 6.45, 18.3], [-1.13, 5.34, 18.3], [1.52, 5.6, 18.3], [0.39, 9.15, 19.69], [3.05, 7.25, 19.69], [-2.63, 3.94, 20.8], [0.02, 6.99, 20.8], [-1.2, 2.79, 22.08], [1.45, 8.15, 22.08], [-3.86, 5.41, 22.09], [4.11, 5.52, 22.09], [0.02, 9.72, 23.37], [2.68, 6.68, 23.37], [-2.31, 4.41, 24.55], [0.25, 6.59, 24.28], [0.23, 7.21, 25.76], [-2.38, 3.59, 25.94], [-1.01, 2.65, 26.02], [1.65, 8.01, 25.93], [-0.03, 6.05, 26.85], [-2.48, 4.41, 27.32], [1.13, 4.92, 28.2], [1.12, 7.84, 29.3], [3.33, 4.7, 31.59], [-3.64, 5.19, 30.1], [1.11, 8.9, 43.13], [0.05, 0.16, 41.84], [1.11, 8.91, 40.08], [0.05, 0.16, 38.45], [1.11, 8.91, 36.78], [0.09, 0.18, 35.09], [1.08, 8.92, 33.49], [0.1, 0.16, 31.57], [-1.02, 2.34, 43.13], [-2.08, 4.53, 41.84], [-1.01, 2.35, 40.08], [-2.07, 4.54, 38.45], [-1.01, 2.35, 36.78], [-2.08, 4.53, 35.06], [-1.0, 2.32, 33.47], [-2.18, 4.49, 31.62], [0.05, 5.62, 43.13], [-1.01, 7.81, 41.84], [0.05, 5.63, 40.08], [-1.01, 7.82, 38.45], [0.05, 5.63, 36.78], [-1.02, 7.8, 35.1], [0.0, 5.69, 33.47], [-1.26, 7.96, 31.63], [3.23, 4.53, 43.13], [2.17, 6.72, 41.84], [3.23, 4.53, 40.08], [2.17, 6.72, 38.45], [3.24, 4.54, 36.78], [2.16, 6.74, 35.21], [3.27, 4.54, 33.74], [2.22, 6.63, 31.99], [-3.14, 6.71, 43.13], [1.11, 3.44, 41.84], [-3.14, 6.72, 40.08], [1.11, 3.44, 38.45], [-3.14, 6.72, 36.78], [1.09, 3.44, 35.06], [-3.14, 6.69, 33.48], [1.07, 3.54, 31.55]], "largest_force_eV_per_A": 0.027}, "notes_on_the_results": {"warnings": ["Bi₂SiO₅'s bare levels, and so the dipole, are those of its partly filled plane, and may be far from a real surface's. So may the line-up, where the crystals hardly bond.", "The joined cell has rearranged, moving an atom of O in Bi₂SiO₅ by 3.2 Å, and another search could end elsewhere.", "The crystals have begun to react or mix, and the values include that. These atoms have lost at least half of their shortest bonds to their own crystal, and are bonded to the other: 2 Bi of Bi₂SiO₅ (from O to Ho), 2 O of Bi₂SiO₅ (from Bi to Ho) and 1 O of Bi₂SiO₅ (from Bi to Rh).", "Alone, the slab of Bi₂SiO₅ has rearranged, moving an atom of O by 2.3 Å. Its bare levels are that slab's, and the work is measured against it.", "The comparison with measurements had no search of the whole zone, and took every spin–orbit shift from r²SCAN, so it doesn't test how the edges of Bi₂SiO₅ are found here."], "why_null": "Values of work_of_separation_J_per_m2 and other_endings that aren't known to be sound are left out."}, "run_times": ["structure search with the learned potential PET-MAD and D3 (136 atoms): 410 s on 16 vCPUs (AMD EPYC).", "r²SCAN+rVV10 potentials and edges of a bulk crystal in our DFT code (16 atoms): 6 s on 16 vCPUs (AMD EPYC).", "HSE06 band edges of a bulk crystal in our DFT code (16 atoms): 21 s on 16 vCPUs (AMD EPYC).", "r²SCAN+rVV10 relaxation of a slab in our DFT code, 5 runs (40 to 136 atoms): 46 to 471 s each on 16 vCPUs (Intel Xeon).", "r²SCAN+rVV10 single point of a slab in our DFT code, 5 runs (40 to 136 atoms): 33 to 555 s each on 16 vCPUs (Intel Xeon).", "HSE06 band edges of Bi₂SiO₅, at listed points and over the zone, in our DFT code (16 atoms): 19 s on 16 vCPUs (AMD EPYC).", "HSE06 band edges of Bi₂SiO₅ over the zone, without and with spin–orbit coupling, each started from r²SCAN, in our DFT code (16 atoms): 125 s on 16 vCPUs (Intel Xeon)."]}